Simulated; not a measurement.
{"reaction": "HfCpCl3 + cyclo[NHSiH2NHSiH2] → Hf(cyclo[NSiH2NHSiH2])CpCl2 + HCl", "site": "cyclo[NHSiH2NHSiH2] stands for a silazane ring of two Si. The surface is silicon nitride.", "what": "Exchange. It breaks Hf–Cl and H–N, and makes Hf–N and H–Cl.", "abbreviations": {"Cp": "cyclopentadienyl, C5H5"}, "about": "In area-selective deposition, unwanted growth often starts at a few sites or flaws of the surface that should stay bare. This is one first reaction at such a site, of a precursor, a fragment of one, an inhibitor, a co-reactant or a by-product. The second reactant is a small molecule that stands for one site of a surface, and its other groups only cap the bonds that would go on into the solid. It's free in the gas, so it lacks the solid's stiffness, crowding and neighbouring sites, and a cap that bends round and binds can set a value or a trend. Each molecule is taken as a monomer, though some dimerise, as many of Al's do. The entropies and rates are those of two free molecules, so they don't give a chance of sticking to a surface. The reaction was listed by rule, so the same pair may react faster in another way, and its molecules may never have been made. A complex may be held by a cap, and needn't be the lowest. Formulas show which atoms were joined at the start, and no multiple bonds.", "method": {"program": "PySCF 2.15.1, in Gaussian basis sets with density fitting. Elements beyond Kr have scalar-relativistic core potentials, and lighter ones no relativity.", "search": "The learned potential OrbMol-v2 searched each molecule's shapes, conformers and spins. It sought the path from random guesses with the bonds half made, and by drawing the free molecules together, and followed each saddle down on both sides. Isomers of one complex are taken to interconvert freely.", "structures": "The lowest few forms of each molecule and the lowest path's saddles were relaxed in ωB97X-D3(BJ), in def2-TZVP with def2-SVP on C and H. So were that path's intermediates, and the reactants' complex and the deepest one where the potential binds them by over 34 kJ/mol, in one whole spin. That functional also gave the harmonic vibrations (by finite differences), the dipoles, the Mayer bond orders and the Hirshfeld charges, whose free atoms are spherical, spin-restricted Hartree–Fock ones.", "energies": "Single points on those structures in def2-TZVPD, with no counterpoise correction. ωB97M-V is the main method, and each molecule has the spin that is lowest in it. Open shells are unrestricted, and so is a singlet saddle, pair's complex or molecule with a partly filled d shell, where ωB97X-D3(BJ) finds that lower. Those states were tested for stability only in that functional, from which the others start. The d⁰ molecules of Cr, Ru and Os were tested too, unless a doubt says otherwise, but are taken as open shells only where all four functionals prefer that by 8 kJ/mol or more, since exact exchange favours it. Other singlet molecules are restricted and untested. r²SCAN has no exact exchange, and usually puts barriers too low. Spin–orbit coupling is left out, but for the levels of free O, OH and halogen atoms, which are from separate first-order PBE0 runs in our DFT code.", "thermal_terms": "Ideal gases at 1 bar, of rigid rotors with unscaled harmonic vibrations, each in one conformer. The entropy of modes under about 100 cm⁻¹ is damped by Grimme's formula. All the methods share these terms.", "rates": "Transition-state theory from the free reactants over each saddle, with Eckart's tunnelling. That is in series with their meeting, as hard spheres 5 Å across, and with the products' parting, by detailed balance with such a meeting (or for a single product, with its falling apart at kT/h). They're forward rates, in the limit of high pressure, with any complex in a steady state. An error of 10 kJ/mol changes one eightfold at 300 °C. The shared entropies' error can be tenfold too, and isn't in the spread."}, "known_errors": ["Against measurements on small molecules, ωB97M-V missed three of our five marks. Its reaction enthalpies are off by 7 kJ/mol on average (8%) in 27 cases with no transition metal, which passed, and by 20 (24%) in 14 with one, which missed. Its 16 rates of abstraction are off threefold on average, which passed. Its 12 other rates are off twentyfold, and their changes between like cases by 106%, which missed. The worst are its only two of transition metals: Ti(NMe2)4 with NH3 is ten million times too slow, for no known reason, and Fe(CO)4 with H2, which changes spin, 20,000 times too fast. Its 20 activation energies are off by 7 kJ/mol (42%), which missed. In that order CCSD(T), which lacks that Ti case, is off by 6%, 16%, elevenfold, eightfold and 21%. Four more cases have no calculated rate. Nearly all the rates are of silanes and germanes, and none is of Mo, W, Ru, Rh or Ir, nor of an exchange between centres, a silylation, an addition to an oxo or a transfer of O.", "In 47 random cases with a rate, most of them small, a separate search from other random starts gave one over ten times higher in 1 (2%), by 300,000 times, and over ten times lower in 2.", "DFT refines only the potential's lowest saddle for a stage, unless that fails. ", "No site's model was checked against a measurement on a surface. So a small difference between two sites may be chance."], "molecules": {"HfCpCl3": {"spin": "singlet", "reacting_bonds": ["Hf–Cl 2.35 Å, order 1.10"], "charges_e": ["Hf +0.56"], "dipole_D": 4.32, "symmetry_number": 1}, "cyclo[NHSiH2NHSiH2]": {"spin": "singlet", "reacting_bonds": ["H–N 1.00 Å, order 0.96"], "dipole_D": 0.0, "symmetry_number": 4}, "Hf(cyclo[NSiH2NHSiH2])CpCl2": {"spin": "singlet", "reacting_bonds": ["Hf–N 2.00 Å, order 1.07"], "charges_e": ["Hf +0.61"], "dipole_D": 3.75, "symmetry_number": 1}, "HCl": {"spin": "singlet", "reacting_bonds": ["H–Cl 1.28 Å, order 0.99"], "dipole_D": 1.26, "symmetry_number": 1}}, "reaction_enthalpy_at_298_K_kJ_mol": {"ωB97M-V": 54.9, "PW6B95-D3(BJ)": 55.6, "PBE0-D3(BJ)": 56.0, "r²SCAN-D4": 58.3, "range": "3.4 kJ/mol, 6% of their mean size", "signs": "agree"}, "of_which_zero_point_kJ_mol": -10.5, "reaction_entropy_at_298_K_J_mol_K": -28.3, "ωB97M-V_reaction_free_energy_at_1_bar_kJ_mol": {"100 °C": 66.2, "200 °C": 70.0, "300 °C": 73.8, "400 °C": 77.7}, "paths": [{"whole_spin": "singlet", "tries": 160, "path": "The lowest found. A lower one may exist.", "stages": [{"saddle_between": "the reactants' complex and the products' complex, by descents in DFT", "imaginary_mode_cm-1": "649i", "enthalpy_over_the_free_reactants_at_298_K_kJ_mol": {"ωB97M-V": 50.1, "PW6B95-D3(BJ)": 50.1, "PBE0-D3(BJ)": 39.7, "r²SCAN-D4": 42.5, "range": "10.4 kJ/mol, 23% of their mean size", "signs": "agree"}, "of_which_zero_point_kJ_mol": -10.3, "entropy_at_298_K_J_mol_K": -181.7, "parting": ["Hf–Cl 3.42 Å, order 0.23", "H–N 1.33 Å, order 0.31"], "forming": ["Hf–N 2.10 Å, order 0.79", "H–Cl 1.50 Å, order 0.61"], "charge_on_the_first_reactants_atoms_e": -0.03, "structure_Å": "Hf 0.00 0.00 0.00; C -2.03 -0.26 1.39; H -2.64 -1.14 1.24; C -0.95 -0.12 2.30; H -0.56 -0.88 2.97; C -0.42 1.19 2.15; H 0.44 1.60 2.68; C -1.17 1.86 1.15; H -1.00 2.87 0.79; C -2.17 0.97 0.68; H -2.88 1.16 -0.12; Cl 2.19 -0.25 0.84; Cl -2.60 -1.15 -1.90; Cl 0.35 1.28 -1.93; N -0.26 -2.00 -0.58; H -1.41 -1.75 -1.21; Si -0.24 -3.40 0.49; H -1.58 -4.02 0.63; H 0.28 -3.10 1.85; N 0.86 -4.17 -0.59; H 1.33 -5.05 -0.58; Si 0.87 -2.82 -1.68; H 0.28 -3.06 -3.01; H 2.17 -2.12 -1.83"}], "lowest_complexes_found": [{"what": "the reactants' complex", "enthalpy_over_the_free_reactants_at_298_K_kJ_mol": {"ωB97M-V": -64.3, "PW6B95-D3(BJ)": -66.3, "PBE0-D3(BJ)": -60.1, "r²SCAN-D4": -52.6, "range": "13.7 kJ/mol, 23% of their mean size", "signs": "agree"}, "entropy_at_298_K_J_mol_K": -199.8, "parting": ["Hf–Cl 2.43 Å, order 0.93", "H–N 1.02 Å, order 0.90"], "forming": ["Hf–N 2.33 Å, order 0.43", "H–Cl 2.83 Å, order 0.00"], "charge_on_the_first_reactants_atoms_e": -0.09}]}], "rates": {"°C": [100, 200, 300, 400], "log10_rate_constant_cm3_per_molecule_and_s": {"ωB97M-V": [-23.1, -21.6, -20.5, -19.8], "PW6B95-D3(BJ)": [-23.1, -21.5, -20.5, -19.8], "PBE0-D3(BJ)": [-21.6, -20.4, -19.6, -19.0], "r²SCAN-D4": [-22.0, -20.7, -19.8, -19.2], "range": [1.5, 1.2, 0.9, 0.8]}, "ωB97M-V_log10_chance_per_collision": [-13.5, -12.0, -11.1, -10.4], "ωB97M-V_limited_at_300_°C_by": "a saddle", "ωB97M-V_tunnelling_factor_at_the_highest_saddle": [1.0, 1.0, 1.0, 1.0]}, "doubts": ["Some of these results are doubtful; see the notes after them."], "notes_on_the_results": {"doubts": ["cyclo[NHSiH2NHSiH2] has an imaginary mode, of 164i cm⁻¹, which is counted as real. A lower structure may lie near.", "DFT didn't confirm the potential's lowest saddle for a stage of the singlet path, so the one given is from its next, which was up to 39 kJ/mol higher."]}, "run_times": ["search over shapes, conformers and spins, with the learned potential OrbMol-v2, 4 runs (2 to 22 atoms): 10 to 279 s each on 4 vCPUs (AMD EPYC).", "ωB97X-D3(BJ) relaxations and vibrations, and single points in four functionals, in PySCF, 2 runs (10 to 14 atoms): 187 to 1,043 s each on 8 vCPUs (AMD EPYC).", "ωB97X-D3(BJ) relaxations and vibrations, and single points in four functionals, in PySCF (22 atoms): 5,561 s on 16 vCPUs (Intel Xeon).", "ωB97X-D3(BJ) relaxations and vibrations, and single points in four functionals, in PySCF (2 atoms): 8 s on 4 vCPUs (AMD EPYC).", "search for a reaction's path, with the learned potential OrbMol-v2, 2 runs (24 atoms): 882 to 1,147 s each on 16 vCPUs (AMD EPYC).", "ωB97X-D3(BJ) saddle search and vibrations, and single points in four functionals, in PySCF (24 atoms): 25,798 s on 16 vCPUs (AMD EPYC).", "ωB97X-D3(BJ) relaxation of a complex, its vibrations, and single points in four functionals, in PySCF (24 atoms): 3,956 s on 16 vCPUs (AMD EPYC)."]}